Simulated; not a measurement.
{"subject": "Segregation of Mg to the Σ5 (210)[001] symmetric tilt boundary of Rh (fcc)", "series": ["Guests at the Σ5 (210)[001] symmetric tilt boundary of Rh (fcc), in which the guest changes", "Mg at the grain boundaries of Rh (fcc), in which the boundary changes", "Mg at the Σ5 (210)[001] symmetric tilt boundary of fcc metals, in which the host changes"], "method": "Plane-wave PAW r²SCAN, at a cutoff of 450 eV, with no spin–orbit coupling, zero-point energy or entropy. The periodic cell has 150 sites and one guest for every 0.81 nm² of the boundary, 8.5 Å from its images. Its size is fixed, and its second boundary, whose atoms are held, is 13.1 Å away. The learned potential PET-MAD proposed forms at the boundary from 24 starts. r²SCAN relaxed 7 of those forms, mostly the likeliest to be lowest. The perfect crystal, in a cell of 108 sites, was searched likewise. The starts had the guest both on sites and in holes, and an atom that it replaces goes to the perfect crystal. A guest beside a vacancy wasn't tried, and a large one may lie lower there. Relaxations ran to 0.015 eV/Å, looser than the program's default, on 5 k-points with a Gaussian smearing of 0.25 eV. Each energy is a single point on 25 k-points, at a smearing of 0.15 eV, with a search for lower electronic states, extrapolated to no smearing. In those the program solves a few k-points and interpolates to the rest, which isn't its default, and the search's trials take a coarser mesh. The other cells' meshes are about as dense. The other methods are such single points on r²SCAN's lowest structures, scaled to their own volume of Rh: PBEsol (360 eV, lengths × 0.9943) and RPBE (360 eV, lengths × 1.0142). Neighbours are an element's atoms up to 1.25 times as far as its nearest. A segregation energy is a form's energy less that of the guest's lowest form in the perfect crystal, so a negative one means that the boundary binds it. Whether the guest would dissolve or precipitate isn't tested.", "known_errors": "In our tests on 14 cases in metals, twice the area moved the lowest segregation energy by 0.04 eV on average (6% of the mean size, and at most 0.20 eV), and the change in the work of separation by 0.05 eV on average (5% of the mean size, and at most 0.39 eV). Harder searches on other potentials found a form over 0.05 eV lower, in the bulk or at the boundary, in none of 40 random cases, and on the faces in 1 of 40.", "lab_check": "This sort missed its lab check, of segregation energies in metals. Differences between guests' enthalpies in one metal were off by 0.43 eV, or 139% of their measured size. The median of three of our higher-energy boundaries stood for a polycrystal. Ours is the lowest site's energy at 0 K, while a measurement is made hot, and averages over many sites.", "clean_boundary": {"method": "r²SCAN", "crystal": "fcc", "sigma": 5, "disorientation_deg": 36.87, "energy_J_m2": 1.457, "excess_volume_A": 0.38, "work_of_separation_J_m2": 4.15, "roomiest_hole_radius_A": 2.2, "roomiest_hole_radius_in_the_bulk_A": 1.9, "repeat_in_coincidence_cells": 1, "found_by": "A search of 1,798 trials on interatomic potentials, ranked by the learned PET-MAD, varied the grains' slide, the boundary's number of atoms and its repeat, at the crystal's composition. r²SCAN relaxed the lowest candidates, and this is the lowest of those that ended soundly, or the simplest that ties with it."}, "in_the_perfect_crystal": [{"form": "in place of Rh", "r²SCAN": {"site_without_the_guest": {"neighbours": "12 Rh at a mean 2.69 Å", "Voronoi_volume_A3": 13.7}, "guest_to_neighbours_A": {"Rh": [2.7, 2.7, 2.7, 2.7, 2.7, 2.7, 2.7, 2.7, 2.7, 2.7, 2.7, 2.7]}, "guest_Voronoi_volume_A3": 14.0, "largest_move_of_the_host_A": 0.02, "guest_Bader_charge_e": 1.62}}], "at_the_boundary": [{"form": "in place of Rh, on the plane (the roomiest site)", "such_places_per_nm2": 6.19, "r²SCAN": {"site_without_the_guest": {"neighbours": "12 Rh at a mean 2.81 Å", "Voronoi_volume_A3": 16.2}, "guest_to_neighbours_A": {"Rh": [2.81, 2.81, 2.82, 2.82, 2.83, 2.83, 2.83, 2.85, 2.85, 2.85, 2.86, 2.86]}, "guest_Voronoi_volume_A3": 16.7, "largest_move_of_the_host_A": 0.06, "guest_Bader_charge_e": 1.61, "segregation_energy_eV": -0.43}}, {"form": "in place of Rh, 1.8 Å from the plane", "such_places_per_nm2": 6.19, "r²SCAN": {"site_without_the_guest": {"neighbours": "11 Rh at a mean 2.71 Å", "Voronoi_volume_A3": 15.0}, "guest_to_neighbours_A": {"Rh": [2.65, 2.66, 2.66, 2.73, 2.73, 2.77, 2.82, 2.82, 2.9, 2.9, 2.99]}, "guest_Voronoi_volume_A3": 16.0, "largest_move_of_the_host_A": 0.12, "guest_Bader_charge_e": 1.61, "segregation_energy_eV": -0.31}}, {"form": "in place of Rh, 1.9 Å from the plane", "such_places_per_nm2": 6.19, "r²SCAN": {"site_without_the_guest": {"neighbours": "11 Rh at a mean 2.70 Å", "Voronoi_volume_A3": 15.0}, "guest_to_neighbours_A": {"Rh": [2.66, 2.66, 2.66, 2.72, 2.72, 2.77, 2.81, 2.81, 2.89, 2.89, 2.98]}, "guest_Voronoi_volume_A3": 16.0, "largest_move_of_the_host_A": 0.12, "guest_Bader_charge_e": 1.61, "segregation_energy_eV": -0.28}}, {"form": "in place of Rh, 2.8 Å from the plane", "such_places_per_nm2": 6.19, "r²SCAN": {"site_without_the_guest": {"neighbours": "12 Rh at a mean 2.69 Å", "Voronoi_volume_A3": 13.8}, "guest_to_neighbours_A": {"Rh": [2.61, 2.61, 2.68, 2.7, 2.7, 2.71, 2.72, 2.75, 2.76, 2.76, 2.76, 2.88]}, "guest_Voronoi_volume_A3": 14.2, "largest_move_of_the_host_A": 0.05, "guest_Bader_charge_e": 1.61, "segregation_energy_eV": -0.09}}, {"form": "in place of Rh, 2.7 Å from the plane (the tightest site)", "such_places_per_nm2": 6.19, "r²SCAN": {"site_without_the_guest": {"neighbours": "12 Rh at a mean 2.69 Å", "Voronoi_volume_A3": 13.7}, "guest_to_neighbours_A": {"Rh": [2.6, 2.6, 2.68, 2.7, 2.7, 2.71, 2.71, 2.75, 2.76, 2.76, 2.76, 2.87]}, "guest_Voronoi_volume_A3": 14.1, "largest_move_of_the_host_A": 0.07, "guest_Bader_charge_e": 1.61, "segregation_energy_eV": -0.08}}, {"form": "in place of Rh, 3.7 Å from the plane", "such_places_per_nm2": 6.19, "r²SCAN": {"site_without_the_guest": {"neighbours": "12 Rh at a mean 2.69 Å", "Voronoi_volume_A3": 13.7}, "guest_to_neighbours_A": {"Rh": [2.61, 2.67, 2.67, 2.68, 2.69, 2.69, 2.69, 2.72, 2.74, 2.74, 2.77, 2.77]}, "guest_Voronoi_volume_A3": 13.9, "largest_move_of_the_host_A": 0.04, "guest_Bader_charge_e": 1.61, "segregation_energy_eV": -0.07}}], "lowest_form": {"segregation_energy_eV": {"r²SCAN": -0.43, "PBEsol": -0.53, "RPBE": -0.47}, "agreement": "The methods agree on the sign. In r²SCAN, PBEsol and RPBE the boundary binds the guest. They span 0.10 eV, or 19% of the largest."}, "cohesion": {"method": "The cell is parted at the weakest cut that was found for the clean boundary (others may be as weak) by 13 Å of vacuum, with a dipole correction, and relaxed. The change in the work of separation is the guest's energy on the faces less that in its lowest form at the boundary (Rice and Wang's measure), so a positive one strengthens it and a negative one embrittles it. This is ideal brittle parting, with no plasticity, and it matters only as far as the guest gathers there. r²SCAN relaxed 3 of the potential's forms on the faces.", "lab_check": "This sort passed its lab check, of the sign of a guest's effect on cohesion in metals. Most of those measurements are loose, and the size of the change is unchecked.", "doubts": ["Some of these results are doubtful; see the notes after them."], "with_the_guest_in_its_lowest_form_on_or_just_under_either_face": {"form": "in place of Rh, 0.2 Å beyond the outermost plane of a face", "r²SCAN": {"site_without_the_guest": {"neighbours": "6 Rh at a mean 2.62 Å"}, "guest_to_neighbours_A": {"Rh": [2.69, 2.69, 2.76, 2.78, 2.78, 2.78]}, "largest_move_of_the_host_A": 0.06, "guest_Bader_charge_e": 1.47, "change_in_work_function_eV": -0.27, "segregation_energy_eV": -1.19}, "change_in_work_of_separation_eV_per_guest": {"r²SCAN": -0.75, "PBEsol": -0.94, "RPBE": -0.51}, "at_this_coverage": {"r²SCAN": {"J_m2": -0.15, "percent_of_the_clean_work": -3.6}}, "agreement": "The methods agree on the sign. In r²SCAN, PBEsol and RPBE it lowers the work of separation of the boundary. They span 0.43 eV, or 46% of the largest."}, "with_the_guest_left_where_that_cut_finds_it": "the same form", "notes_on_the_results": {"doubts": ["In r²SCAN, on the faces, the cell without the guest is magnetic, which may be an artefact."]}}, "structure": {"about": "The lowest form at the boundary, relaxed in r²SCAN, in Å, from the guest outwards. The boundary is normal to z.", "cell": [[9.502, -4.249, 0.0], [0.0, 8.498, 0.0], [0.0, 0.0, 26.248]], "atoms": "Mg 0.00 0.00 0.00; Rh -1.92 -0.84 -1.88; Rh 1.92 -0.84 -1.88; Rh -1.92 -0.87 1.88; Rh 1.92 -0.87 1.88; Rh 1.94 1.68 1.19; Rh -1.94 1.68 1.19; Rh 0.00 -2.56 -1.19; Rh 1.94 1.72 -1.18; Rh -1.94 1.72 -1.18; Rh 0.00 0.86 2.72; Rh 0.00 0.90 -2.71; Rh 0.00 -2.60 1.19; Rh -3.79 -0.01 0.01; Rh 3.79 -0.01 0.01; Rh 0.00 3.36 1.83; Rh 0.00 3.40 -1.82; Rh 0.00 -1.64 -3.61; Rh 0.00 -1.68 3.61; Rh 1.92 -4.24 0.01; Rh -1.91 4.26 0.01; Rh 3.81 -2.54 -1.18; Rh -3.81 -2.54 -1.18; Rh 1.90 -3.37 -2.73; Rh -1.90 -3.37 -2.73; Rh 3.80 -2.59 1.19; Rh 3.80 0.83 2.75; Rh -3.80 0.83 2.75; Rh 1.90 -3.41 2.73; Rh 3.80 0.87 -2.74; Rh -3.80 0.87 -2.74; Rh -1.90 0.04 -4.43; Rh 1.90 0.04 -4.43; Rh -1.90 0.00 4.43; Rh 1.90 0.00 4.43; Rh 1.90 2.56 3.63; Rh -1.90 2.56 3.63; Rh 1.90 2.60 -3.63; Rh -1.90 2.60 -3.63; Rh -3.82 3.40 1.85; Rh -3.82 3.44 -1.84; Rh 3.81 -1.65 -3.64; Rh -3.81 -1.65 -3.64; Rh 3.81 -1.69 3.64; Rh -3.81 -1.69 3.64; Rh 0.00 1.70 5.30; Rh 0.00 1.75 -5.30; Rh -1.90 5.09 2.73; Rh 0.00 -4.21 -4.42; Rh 0.00 4.24 4.42; Rh 1.90 -2.51 -5.29; Rh -1.90 -2.51 -5.29; Rh 1.90 -2.55 5.29; Rh -1.90 -2.55 5.29; Rh 0.00 -0.80 -6.17; Rh 0.00 -0.85 6.17; Rh 3.82 -5.06 -1.84; Rh 3.82 -5.10 1.85; Rh -3.80 1.70 5.29; Rh 3.80 1.70 5.29; Rh 3.80 1.74 -5.29; Rh -3.80 1.74 -5.29; Rh -3.81 5.91 1.19; Rh 3.80 -4.21 -4.43; Rh -3.80 4.24 4.43; Rh 3.80 -4.25 4.44; Rh -3.80 4.29 -4.43; Rh -1.90 0.83 6.96; Rh 1.90 0.83 6.96; Rh -1.90 0.88 -6.96; Rh 1.90 0.88 -6.96; Rh 3.80 -0.81 -6.18; Rh -3.80 -0.81 -6.18; Rh 1.90 3.39 6.18; Rh -1.90 3.39 6.18; Rh -3.80 -0.86 6.18; Rh 3.80 -0.86 6.18; Rh -1.90 3.44 -6.17; Rh 0.00 -3.37 -6.96; Rh 0.00 -3.42 6.96; Rh 1.90 -5.06 -6.17; Rh 1.90 -1.67 -7.84; Rh -1.90 -1.67 -7.84; Rh 0.00 2.53 7.84; Rh 0.00 2.58 -7.83; Rh -1.90 -1.72 7.84; Rh 1.90 -1.72 7.84; Rh 3.80 -3.37 -6.96; Rh 3.80 -3.42 6.96; Rh 0.00 0.03 -8.71; Rh 0.00 -0.02 8.71; Rh -3.80 2.53 7.84; Rh 3.80 2.53 7.84; Rh -3.80 2.58 -7.84; Rh -3.80 5.08 6.96; Rh -3.80 5.13 -6.96; Rh 3.80 0.03 -8.71; Rh -3.80 0.03 -8.71; Rh -3.80 -0.02 8.71; Rh 3.80 -0.02 8.71; Rh -1.90 1.66 9.51; Rh 0.00 -2.53 -9.51; Rh 1.90 1.66 9.51; Rh 1.90 1.72 -9.51; Rh -1.90 1.72 -9.51; Rh 0.00 -2.59 9.51; Rh 1.90 -4.21 -8.71; Rh -1.90 4.23 8.71; Rh 1.90 -4.27 8.71; Rh -1.90 4.28 -8.71; Rh 3.80 -5.92 -7.84; Rh 3.80 -2.53 -9.51; Rh -3.80 -2.53 -9.51; Rh 3.80 -2.59 9.51; Rh 1.90 -0.81 -10.39; Rh -1.90 -0.81 -10.39; Rh 1.90 -0.86 10.39; Rh -1.90 -0.86 10.39; Rh 0.00 3.39 10.39; Rh 0.00 3.44 -10.39; Rh 0.00 0.84 11.30; Rh 0.00 0.89 -11.29; Rh -3.80 3.39 10.39; Rh -3.80 3.44 -10.39; Rh -3.80 5.91 9.51; Rh 1.90 -3.36 -11.29; Rh -1.90 -3.36 -11.29; Rh -3.80 0.84 11.30; Rh 3.80 0.84 11.30; Rh -3.80 0.89 -11.29; Rh 3.80 0.89 -11.29; Rh 1.90 -3.41 11.30; Rh 0.00 -1.62 -11.94; Rh 0.00 -1.69 11.94; Rh 3.80 -5.06 -10.39; Rh 3.80 -5.11 10.40; Rh 1.90 2.56 11.94; Rh -1.90 2.56 11.94; Rh 1.90 2.62 -11.94; Rh -1.90 2.62 -11.94; Rh -1.90 5.09 11.30; Rh -3.80 -1.62 -11.94; Rh 3.80 -1.62 -11.94; Rh -3.80 -1.69 11.94; Rh 3.80 -1.69 11.94; Rh 1.90 0.03 -13.12; Rh -1.90 0.03 -13.12; Rh 0.00 -4.22 -13.12; Rh 3.80 -4.22 -13.12; Rh -3.80 4.28 -13.12"}, "run_times": ["relaxations with the learned potential PET-MAD, which propose the guest's sites, 3 runs (108 to 150 atoms): 110 to 161 s each on 16 vCPUs (AMD EPYC).", "r²SCAN relaxation, 3 runs (108 to 109 atoms): 100 to 265 s each on 8 vCPUs (AMD EPYC).", "r²SCAN single point, with a search for lower electronic states, in the DFT code, 7 runs (108 to 150 atoms): 33 to 88 s each on one H200.", "r²SCAN single point, with a search for lower electronic states, in the DFT code (108 atoms): 465 s on 16 vCPUs (AMD EPYC).", "PBEsol stresses of the perfect crystal, for its lattice, in the DFT code (1 atoms): 6 s on 16 vCPUs (AMD EPYC).", "PBEsol single point, with a search for lower electronic states, in the DFT code, 2 runs (108 atoms): 144 to 258 s each on 8 vCPUs (AMD EPYC).", "RPBE stresses of the perfect crystal, for its lattice, in the DFT code (1 atoms): 5 s on 16 vCPUs (AMD EPYC).", "RPBE single point, with a search for lower electronic states, in the DFT code, 2 runs (108 atoms): 247 to 452 s each on 8 vCPUs (AMD EPYC).", "r²SCAN relaxation, 6 runs (150 atoms): 11 to 33 s each on one H200.", "r²SCAN relaxation, 4 runs (150 atoms): 11 to 16 s each on one H100.", "r²SCAN single point, with a search for lower electronic states, in the DFT code, 3 runs (150 atoms): 59 to 322 s each on one H100.", "PBEsol single point, with a search for lower electronic states, in the DFT code (150 atoms): 33 s on one H100.", "PBEsol single point, with a search for lower electronic states, in the DFT code (150 atoms): 1,067 s on 16 vCPUs (Intel Xeon).", "RPBE single point, with a search for lower electronic states, in the DFT code, 3 runs (150 atoms): 26 to 45 s each on one H200.", "RPBE single point, with a search for lower electronic states, in the DFT code (150 atoms): 758 s on 16 vCPUs (AMD EPYC).", "r²SCAN relaxation, 4 runs (150 to 151 atoms): 1,070 to 2,108 s each on 16 vCPUs (AMD EPYC).", "PBEsol single point, with a search for lower electronic states, in the DFT code, 2 runs (150 atoms): 38 to 46 s each on one H200."]}